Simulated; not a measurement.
{"series": "Grain boundaries in CoAl (CsCl type): the misorientation of the (113) twin, on other planes through [1-10]", "what_changes": "the plane's inclination to (113)", "about": "These values are gathered from the members' own records, and the series may have further members that aren't given here. A pair of members is compared in the methods that have both. The methods disagree on it if two put it in opposite orders, each by more than any stated margin, and it's otherwise too close to tell if one is within that margin. Signs are counted likewise. A percentage is null where the mean size is within the margin. Agreement between methods doesn't show that they're right.", "quantities": [{"quantity": "the boundary's energy, in J/m²", "methods_and_checks": ["DFT at 0 K in the DFT code, on the lowest form that a search with potentials found, but for any that was set aside. The boundary has the crystal's own composition. The parted faces keep the boundary's repeat, with no larger reconstruction, and may keep part of the boundary. A larger repeat or a further search may find a weaker cut. Our energies of conducting compounds' boundaries have no lab check, as we found no usable measurement."], "members": [{"member": "0.0°, Σ11 (113)[1-10] symmetric tilt boundary"}, {"member": "54.7°, Σ11 (441)/(-2-25)[1-10] asymmetric tilt boundary"}, {"member": "90.0°, Σ11 (332)[1-10] symmetric tilt boundary"}]}, {"quantity": "the work of separation, in J/m²", "methods_and_checks": ["DFT at 0 K in the DFT code, on the lowest form that a search with potentials found, but for any that was set aside. The boundary has the crystal's own composition. The parted faces keep the boundary's repeat, with no larger reconstruction, and may keep part of the boundary. A larger repeat or a further search may find a weaker cut. Our energies of conducting compounds' boundaries have no lab check, as we found no usable measurement."], "members": [{"member": "0.0°, Σ11 (113)[1-10] symmetric tilt boundary"}, {"member": "54.7°, Σ11 (441)/(-2-25)[1-10] asymmetric tilt boundary"}, {"member": "90.0°, Σ11 (332)[1-10] symmetric tilt boundary"}]}, {"quantity": "the excess volume, in Å³/Å²", "methods_and_checks": ["DFT at 0 K in the DFT code, on the lowest form that a search with potentials found, but for any that was set aside. The boundary has the crystal's own composition. The parted faces keep the boundary's repeat, with no larger reconstruction, and may keep part of the boundary. A larger repeat or a further search may find a weaker cut. Our energies of conducting compounds' boundaries have no lab check, as we found no usable measurement."], "members": [{"member": "0.0°, Σ11 (113)[1-10] symmetric tilt boundary"}, {"member": "54.7°, Σ11 (441)/(-2-25)[1-10] asymmetric tilt boundary"}, {"member": "90.0°, Σ11 (332)[1-10] symmetric tilt boundary"}]}]}